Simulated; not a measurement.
{"property": "local vibrational modes of a defect", "host": "crystalline InGaZnO₄, with Ga and Zn ordered in rows", "formula": "InGaZnO4", "defect": "Al on a site of Ga paired with an interstitial O", "symbol": "Al_Ga–O_i", "charge": "+1", "space_group_of_the_host": "P2/m", "series": ["Local modes of an interstitial O paired with another defect, in crystalline InGaZnO₄, with Ga and Zn ordered in rows", "Local modes of Al_Ga–O_i in crystalline InGaZnO₄, with Ga and Zn ordered in rows, by charge", "Local modes of Al_Ga–O_i(+1) across hosts"], "method": "Every value is calculated by DFT, and not measured, in the plane-wave PAW program VASP 6.6.1, and is in the meta-GGA r²SCAN unless it's under another method's name. The cell has 84 sites, on the lattice of r²SCAN in our DFT code, with one mean-value k-point, a cutoff of 500 eV and the PAW files Al, Ga_d_GW, In_d, O_GW_new and Zn_GW. Its charge has a uniform background, and its forces no correction for that. Each run began with a rough one in PBEsol, from neutral atoms, whose mismatch in charge can set off a BRMIX warning there. The form and spin that it starts from were the lowest at this charge in HSE06, in a search of many sites, shapes and spins in our DFT code, on an earlier build, in which this charge is stable for some Fermi levels. That leaves out states whose carrier spreads into the host's bands. Such a search misses a lower form in about 4% of cases. r²SCAN relaxed that start, and moved each light atom (O#1 and Al#2) by ±0.02 Å along three axes. The other force constants began as the perfect supercell's in r²SCAN, with guessed springs for new bonds. Those that a local mode needs were then calculated, by further moves along it, until at least 95% of it lay along calculated moves. That analysis is by our own code. To compare methods, the screened hybrid HSE06 and the GGAs PBEsol and RPBE were each set to relax the defect in that cell, and to move it there along the highest of those modes, up to three (only the highest of a degenerate set), allowing for a small change in their shape. All keep that one lattice. Each method's own would change its values. There is no dispersion term, spin–orbit coupling, temperature or zero-point expansion of the lattice.", "lab_check": "For modes of heavier atoms, r²SCAN passed a check against 45 measured lines in semiconductors, with none in an oxide. It found no mode for one. Its harmonic values of the rest were 2.0% off on average and 9% at worst, and its changes between defects in one host were 8% off, with the right sign in 269 of the 270 that were over 3%. HSE06 was about 2% off, and PBEsol and RPBE 3 to 4% too low. Over both H and heavier atoms, 45 isotope shifts were 4.6% off. Most of the measured lines were read in abstracts, reviews and tables, and no mode in a gap of the host's bands was among them.", "known_error": "In 95 defects in oxides, nitrides and other crystals with wide gaps, a cell of about twice this size changed local modes by 0.5% on average and 2.6% at most, but for one that relaxed otherwise. A 2×2×2 k-mesh changed those of about 120 defects by 0.2% on average and 3% at most. Harder PAW files at 950 eV changed 115 defects' modes by 0.5% on average and 7% at most. Moving every atom changed three defects' by at most 0.2%. A mode near a band's edge can count as local in one cell and not in another, and one can be missed if it's weakly localised, above all in a gap, or if it lies mostly on a displaced neighbour. Under 1,000 cm⁻¹ HSE06's values, which come from its forces, are now and then rough. ", "definitions": "A local mode here lies outside the perfect crystal's phonon bands (over 1% above their top, or in a gap and 2.5% clear of them), and has at least 30% of its kinetic energy on the light atoms and their neighbours. The defect's other atoms may have modes of their own, which are given apart, and only where they were calculated and lie over 2% above the bands. The point group is that of the atoms within about 3 Å of the defect, to 0.05 Å. Modes that it makes degenerate are given as one, at their mean, since the cell's shape and its k-points can split them, and can lower the point group too. Wavenumbers are harmonic unless they're called anharmonic, and are for each element's commonest isotope. Whether a mode shows in infrared absorption or Raman scattering isn't calculated. A light atom's force constants and own wavenumbers are with every other atom held, along its three principal axes, and aren't lines of a spectrum. Its quartiles are those of the wavenumbers among which its kinetic energy along that axis is shared once all atoms move. Inside the host's bands these are rough, since they rest mostly on the perfect crystal's force constants, and are no sharp lines. A small v is a vacancy.", "notes": ["In the search this charge was not stable in r²SCAN, so it may not occur in equilibrium.", "In r²SCAN an empty level lies only 0.24 eV above a filled one of the same spin, which can soften its modes too much.", "PBEsol has no values, as its electrons didn't keep one state with a gap.", "RPBE has no values, as its electrons didn't keep one state with a gap."], "structure_in_r²SCAN": {"shape": "One Al lies 0.38 Å from a 5-fold site of Ga, with 5 O at 1.80 to 1.92 Å. One O lies 0.73 Å from a 4-fold site of O, with 1 O at 1.34 Å and 2 In at 2.23 to 2.24 Å. Those two atoms are 2.51 Å apart. Of the host's other atoms, these have drawn apart: O–In from 2.21 to 2.99 Å.", "point_group": "C1, but within 0.15 Å of Cs", "atoms_Å": {"O#1": "0.000 0.000 0.000", "Al#2": "-0.692 -0.401 2.374", "O#3": "-1.076 -0.617 0.508", "O#4": "0.868 -1.291 2.229", "O#5": "-0.695 1.402 2.247", "O#6": "-2.259 -1.331 2.470", "O#7": "-0.669 -0.383 4.220", "In#8": "-0.581 1.659 -1.371", "In#9": "1.172 -1.360 -1.337", "O#10": "-3.932 -0.314 4.257"}, "largest_force_left_eV/Å": 0.004}, "electrons_in_r²SCAN": {"net_spin_μB": 1, "moments_in_the_atoms'_spheres_μB": {"O#1": 0.34, "O#3": 0.35}, "least_gap_within_one_spin_at_the_k_point_eV": 0.24, "energies_of_other_net_spins_above_it_unrelaxed_eV": {"3 μB": 2.94}}, "top_of_the_host's_phonon_bands_in_r²SCAN": "697 cm⁻¹, from the force constants of a perfect cell of 168 sites. Those lack the long-range field of the longest longitudinal optical waves, which may lie higher, or in a gap. Without that field a gap among the optical bands can also close, and a mode in it then isn't listed.", "local_modes": [{"r²SCAN_wavenumber_cm⁻¹": 1088, "degeneracy": 1, "lies": "56% above the host's phonon bands", "motion": "It mainly stretches O#3–O#1.", "shares_of_its_kinetic_energy": {"O#3": 0.49, "O#1": 0.49}, "moves_for_a_longest_of_1": {"O#1": "0.79 0.46 -0.39", "Al#2": "0.00 -0.01 0.08", "O#3": "-0.80 -0.46 0.39", "O#4": "-0.04 0.02 -0.03", "O#6": "0.05 0.03 -0.05"}, "changes_of_bonds_with_those_moves": {"O#1–O#3": 2.0, "O#1–In#8": -0.36, "O#1–In#9": -0.36, "Al#2–O#7": -0.11}, "isotopes_in_r²SCAN": [{"change": "¹⁸O in place of ¹⁶O at O#1", "wavenumber_cm⁻¹": 1058, "shift_cm⁻¹": -29.8}, {"change": "¹⁸O in place of ¹⁶O at O#3", "wavenumber_cm⁻¹": 1058, "shift_cm⁻¹": -30.1}], "by_method_cm⁻¹": {"r²SCAN": 1088, "HSE06": 1318}, "methods'_range_as_%_of_their_mean": 19.1}, {"r²SCAN_wavenumber_cm⁻¹": 719, "degeneracy": 1, "lies": "3% above the host's phonon bands, but so near them that the longest longitudinal optical waves, which the cell lacks, may reach it", "shares_of_its_kinetic_energy": {"O#4": 0.33, "Al#2": 0.25, "O#5": 0.19}, "moves_for_a_longest_of_1": {"Al#2": "-0.40 0.53 0.05", "O#4": "0.73 -0.68 -0.11", "O#5": "0.21 -0.72 0.08", "O#6": "0.09 -0.05 -0.04"}, "changes_of_bonds_with_those_moves": {"Al#2–O#4": 1.59, "Al#2–O#5": -1.26, "Al#2–O#6": -0.13}, "by_method_cm⁻¹": {"r²SCAN": 719, "HSE06": 718}, "methods'_range_as_%_of_their_mean": 0.2}, {"r²SCAN_wavenumber_cm⁻¹": 706, "degeneracy": 1, "lies": "1% above the host's phonon bands, but so near them that the longest longitudinal optical waves, which the cell lacks, may reach it", "shares_of_its_kinetic_energy": {"O#5": 0.23, "Al#2": 0.17, "O#4": 0.12, "O#6": 0.1, "O#10": 0.08}, "moves_for_a_longest_of_1": {"Al#2": "-0.50 -0.42 0.16", "O#4": "0.56 -0.43 -0.10", "O#5": "-0.20 0.97 -0.14", "O#6": "0.56 0.34 -0.18", "O#7": "0.06 0.04 0.05", "O#10": "-0.26 0.53 0.07"}, "changes_of_bonds_with_those_moves": {"Al#2–O#4": 0.95, "Al#2–O#5": 1.4, "Al#2–O#6": -1.31}, "by_method_cm⁻¹": {"r²SCAN": 706, "HSE06": 707}, "methods'_range_as_%_of_their_mean": 0.1}], "light_atoms_in_r²SCAN": [{"atom": "O#1", "neighbours_Å": {"O#3": 1.341, "In#8": 2.229, "In#9": 2.238}, "principal_axes": [{"axis": "-0.78 -0.45 0.43", "force_constant_eV/Å²": 36.7, "own_wavenumber_cm⁻¹": 790, "quartiles_cm⁻¹": [260, 540, 1090]}, {"axis": "-0.52 0.86 -0.04", "force_constant_eV/Å²": 6.87, "own_wavenumber_cm⁻¹": 342, "quartiles_cm⁻¹": [330, 330, 370]}, {"axis": "0.35 0.26 0.90", "force_constant_eV/Å²": 4.63, "own_wavenumber_cm⁻¹": 280, "quartiles_cm⁻¹": [180, 270, 320]}]}, {"atom": "Al#2", "neighbours_Å": {"O#4": 1.802, "O#5": 1.808, "O#6": 1.825, "O#7": 1.846, "O#3": 1.918}, "principal_axes": [{"axis": "0.73 -0.67 -0.14", "force_constant_eV/Å²": 24.5, "own_wavenumber_cm⁻¹": 497, "quartiles_cm⁻¹": [370, 400, 670]}, {"axis": "0.63 0.73 -0.25", "force_constant_eV/Å²": 23.9, "own_wavenumber_cm⁻¹": 490, "quartiles_cm⁻¹": [360, 390, 640]}, {"axis": "-0.27 -0.10 -0.96", "force_constant_eV/Å²": 20.4, "own_wavenumber_cm⁻¹": 454, "quartiles_cm⁻¹": [280, 390, 590]}]}], "bonds_by_method_Å": {"O#1–O#3": {"r²SCAN": 1.341, "HSE06": 1.299}, "mean from Al#2 to O#4, O#5, O#6 and O#7": {"r²SCAN": 1.82, "HSE06": 1.817}}, "host_crystal": {"primitive_cell_Å": ["6.6346 0.0248 0.0275", "-1.6479 2.8543 0.0000", "1.6985 0.9806 8.6074"], "supercell_matrices": {"84 sites": [[1, 2, -1], [0, -2, -1], [-1, 2, 0]]}}, "run_times": ["r²SCAN relaxation, force constants and local modes, in VASP, in the small cell (85 atoms): 8,305 s on 32 vCPUs (AMD EPYC).", "HSE06 relaxation and displacements, in VASP, in the small cell (85 atoms): 14,162 s on 32 vCPUs (AMD EPYC).", "PBEsol relaxation and displacements, in VASP, in the small cell (85 atoms): 6,163 s on 16 vCPUs (AMD EPYC).", "RPBE relaxation and displacements, in VASP, in the small cell (85 atoms): 3,488 s on 16 vCPUs (Intel Xeon).", "r²SCAN single point at another spin, in VASP, in the small cell (85 atoms): 501 s on 16 vCPUs (Intel Xeon)."]}